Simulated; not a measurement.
{"formula": "Mn6Ga5", "space_group": "P6_3/mmc", "property": "orbital make-up of the electronic states", "method": {"name": "r²SCAN, with Löwdin's projections of the states", "program": "our DFT code", "known_error": "In our tests on 61 crystals, our DFT code and VASP agreed within 0.05 eV on a centre and 1 point on a share nine times in ten, but another choice of orbitals often changes a share by 10 to 60% of itself, and typically moves a centre by 0.1 eV, or by 0.3 for an early metal's d and 0.7 for a metal's p."}, "notes": ["Our DFT code projects the states on free atoms' orbitals, made orthogonal by Löwdin's method, and our own script averages over energy, so counts and shares are approximate.", "A shell's centre is the mean energy of the middle 80% of its filled states, over all its element's atoms, and its marks are the means around their 10% and 90% points. Its count includes its share of the bonds, so a formally empty shell has one too.", "Energies are from the Fermi level, and states are counted down to −12 eV, or −17 for Ga 4s and Ga 4p. A shell may have gaps between its marks, so its centre is a mean and needn't be a level. Weight in a distant band can pull a mark far out, and the centre too.", "Densities of states are of both spins, and are converged to about 5%, except beside narrow peaks and in dips. Those at the Fermi level are averaged over about 0.1 eV, so beside a steep edge they take in its tail.", "The rest of the states lies in shells that aren't named, such as most elements' outer s, or in no orbital, as between the atoms. Most metals' empty p shells aren't projected on, so their neighbours' counts and shares take in part of that weight.", "The remaining notes are on the crystal's structure and ground state.", "r²SCAN can give a metal moments that are too large, or that the real one lacks, and can choose the wrong order.", "r²SCAN's large moments on Mn made several metals' volumes over 5% too large in our tests."], "caution": "The crystal's structure or ground state is in some doubt; see the notes after the results.", "structure": {"cell": {"a": 8.381, "c": 5.334}, "sites": [["Mn", "6g", 0.5, 0, 0], ["Mn", "6h", 0.1552, 0.3104, 0.25], ["Ga", "2a", 0, 0, 0], ["Ga", "2c", "1/3", "2/3", 0.25], ["Ga", "6h", 0.7988, 0.5976, 0.25]], "relaxed_in": "r²SCAN", "starting_structure": "a guess, made by putting other elements into another crystal's structure, and relaxing or resizing it with learned potentials"}, "values": {"filled_shells": {"Mn 3d": {"electrons_per_atom": 5.7, "centre_eV": -2.82, "lower_mark_eV": -4.5, "upper_mark_eV": -0.9}, "Ga 4s": {"electrons_per_atom": 1.3, "centre_eV": -6.8, "lower_mark_eV": -9.5, "upper_mark_eV": -2.5}, "Ga 4p": {"electrons_per_atom": 2.5, "centre_eV": -3.44, "lower_mark_eV": -7.7, "upper_mark_eV": -0.8}}, "states_at_the_fermi_level_per_eV_per_atom": 0.48, "mean_states_per_eV_per_atom_in_ranges_from_the_fermi_level": {"−1.5 to 0 eV": 0.55, "−0.3 to 0 eV": 0.49, "0 to 0.3 eV": 0.64, "0 to 1.5 eV": 0.57}, "shares_at_the_fermi_level_percent": {"Mn 3d": 66, "Ga 4p": 23, "Ga 4s": 4, "the rest": 7}, "states_at_the_fermi_level_per_eV_per_atom_of_its_element": {"Mn 3d": 0.59, "Ga 4s": 0.039, "Ga 4p": 0.24}}, "ground_state": {"method": "r²SCAN", "program": "our DFT code", "energy_above_hull_meV_per_atom": 32, "magnetic_order": "antiferromagnetic"}, "notes_on_the_results": {"notes": ["Within 1.5 eV of the Fermi level the density of states, per eV and atom and averaged over about 0.1 eV, is highest (0.80) at the upper end of that range. Within 1.5 eV of the Fermi level it is lowest (0.45) at +0.90 eV.", "The remaining notes are on the crystal's structure and ground state.", "Learned potentials relaxed some other structures of this formula and put them higher, and DFT didn't calculate them, so one may still be lower.", "In its magnetic order, a distortion strains the crystal by up to 0.5% and shifts atoms by up to 0.06 Å, which is averaged out in the structure that is given."]}, "run_times": {"this_property": ["Our DFT code, r²SCAN single point with density of states (44 atoms, 105 k-points, 480-point k-mesh for the density of states, spin-polarised): 15 min on 16 vCPUs (AMD EPYC)."]}}